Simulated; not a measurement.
{"reaction": "SiH2Cl2 + (CH3)3CNH2 → SiH2ClNHC(CH3)3 + HCl", "what": "Protolysis in the gas: the (CH3)3CNH of (CH3)3CNH2 takes the place of Cl on Si, and that leaves with its H.", "about": "One reaction of two uncharged molecules in the gas. The first is a precursor for atomic layer or chemical vapour deposition, a fragment of one or the product of its earlier exchanges, and the other a co-reactant, etchant, by-product or radical that it may meet. Such reactions run where doses overlap, and are only analogues of those on a surface. The reaction was listed by rule, so the same pair may react faster in another way, and its molecules may never have been made. Each is taken as a monomer, though some, such as BH3 and many of Al's, dimerise. Formulas show which atoms are joined, and no multiple bonds.", "method": {"program": "PySCF 2.15.1, in Gaussian basis sets with density fitting. Elements beyond Kr have scalar-relativistic core potentials, and lighter ones no relativity.", "search": "The learned potential OrbMol-v2 searched each molecule's shapes, conformers and spins. It sought the path from random guesses with the bonds half made, and by drawing the free molecules together, and followed each saddle down on both sides. Isomers of one complex are taken to interconvert freely.", "structures": "The lowest few forms of each molecule and the lowest path's saddles were relaxed in ωB97X-D3(BJ), in def2-TZVP with def2-SVP on C and H. So were that path's intermediates, and the reactants' complex and the deepest one where the potential binds them by over 34 kJ/mol, in one whole spin. That functional also gave the harmonic vibrations (by finite differences), the dipoles, the Mayer bond orders and the Hirshfeld charges, whose free atoms are spherical, spin-restricted Hartree–Fock ones.", "energies": "Single points on those structures in def2-TZVPD, with no counterpoise correction. ωB97M-V is the main method, and each molecule has the spin that is lowest in it. Open shells are unrestricted, and so is a singlet saddle, pair's complex or molecule with a partly filled d shell, where ωB97X-D3(BJ) finds that lower. Those states were tested for stability only in that functional, from which the others start. The d⁰ molecules of Cr, Ru and Os were tested too, unless a doubt says otherwise, but are taken as open shells only where all four functionals prefer that by 8 kJ/mol or more, since exact exchange favours it. Other singlet molecules are restricted and untested. r²SCAN has no exact exchange, and usually puts barriers too low. Spin–orbit coupling is left out, but for the levels of free O, OH and halogen atoms, which are from separate first-order PBE0 runs in our DFT code.", "CCSD(T)": "On restricted Hartree–Fock orbitals with a frozen core, in def2-TZVPP, plus MP2's change on going to def2-QZVPP. It isn't extrapolated to a complete basis. Transition metals' outer s and p shells, and the d shells of Ga to Br and In to I, are correlated in these valence bases with no counterpoise correction, which overbinds their saddles and complexes (by up to 26 kJ/mol, or 39%, in a few tests in MP2).", "thermal_terms": "Ideal gases at 1 bar, of rigid rotors with unscaled harmonic vibrations, each in one conformer. The entropy of modes under about 100 cm⁻¹ is damped by Grimme's formula. All the methods share these terms.", "rates": "Transition-state theory from the free reactants over each saddle, with Eckart's tunnelling. That is in series with their meeting, as hard spheres 5 Å across, and with the products' parting, by detailed balance with such a meeting (or for a single product, with its falling apart at kT/h). They're forward rates, in the limit of high pressure, with any complex in a steady state. An error of 10 kJ/mol changes one eightfold at 300 °C. The shared entropies' error can be tenfold too, and isn't in the spread."}, "known_errors": ["Against measurements on small molecules, ωB97M-V missed three of our five marks. Its reaction enthalpies are off by 7 kJ/mol on average (8%) in 27 cases with no transition metal, which passed, and by 20 (24%) in 14 with one, which missed. Its 16 rates of abstraction are off threefold on average, which passed. Its 12 other rates are off twentyfold, and their changes between like cases by 106%, which missed. The worst are its only two of transition metals: Ti(NMe2)4 with NH3 is ten million times too slow, for no known reason, and Fe(CO)4 with H2, which changes spin, 20,000 times too fast. Its 20 activation energies are off by 7 kJ/mol (42%), which missed. In that order CCSD(T), which lacks that Ti case, is off by 6%, 16%, elevenfold, eightfold and 21%. Four more cases have no calculated rate. Nearly all the rates are of silanes and germanes, and none is of Mo, W, Ru, Rh or Ir, nor of an exchange between centres, a silylation, an addition to an oxo or a transfer of O.", "In 47 random cases with a rate, most of them small, a separate search from other random starts gave one over ten times higher in 1 (2%), by 300,000 times, and over ten times lower in 2.", "DFT refines only the potential's lowest saddle for a stage, unless that fails. "], "molecules": {"SiH2Cl2": {"spin": "singlet", "reacting_bonds": ["Si–Cl 2.04 Å, order 1.18"], "charges_e": ["Si +0.35"], "dipole_D": 1.23, "symmetry_number": 2}, "(CH3)3CNH2": {"spin": "singlet", "reacting_bonds": ["H–N 1.02 Å, order 0.99"], "dipole_D": 1.29, "symmetry_number": 1}, "SiH2ClNHC(CH3)3": {"spin": "singlet", "reacting_bonds": ["Si–N 1.70 Å, order 1.23"], "charges_e": ["Si +0.36"], "dipole_D": 2.38, "symmetry_number": 1}, "HCl": {"spin": "singlet", "reacting_bonds": ["H–Cl 1.28 Å, order 0.99"], "dipole_D": 1.26, "symmetry_number": 1}}, "reaction_enthalpy_at_298_K_kJ_mol": {"ωB97M-V": 21.6, "PW6B95-D3(BJ)": 22.6, "PBE0-D3(BJ)": 24.1, "r²SCAN-D4": 25.4, "CCSD(T)": 21.0, "range": "4.4 kJ/mol, 19% of their mean size", "signs": "agree"}, "of_which_zero_point_kJ_mol": -10.3, "reaction_entropy_at_298_K_J_mol_K": -24.4, "ωB97M-V_reaction_free_energy_at_1_bar_kJ_mol": {"100 °C": 31.2, "200 °C": 34.1, "300 °C": 37.0, "400 °C": 39.9}, "paths": [{"whole_spin": "singlet", "tries": 160, "path": "The lowest found. A lower one may exist.", "stages": [{"imaginary_mode_cm-1": "190i", "enthalpy_over_the_free_reactants_at_298_K_kJ_mol": {"ωB97M-V": 13.8, "PW6B95-D3(BJ)": 15.8, "PBE0-D3(BJ)": 3.5, "r²SCAN-D4": 3.4, "CCSD(T)": 17.3, "range": "13.9 kJ/mol, 129% of their mean size", "signs": "agree"}, "of_which_zero_point_kJ_mol": -4.1, "entropy_at_298_K_J_mol_K": -176.3, "parting": ["Si–Cl 3.23 Å, order 0.13", "H–N 1.21 Å, order 0.51"], "forming": ["Si–N 1.79 Å, order 0.93", "H–Cl 1.63 Å, order 0.53"], "charge_on_the_first_reactants_atoms_e": -0.27, "structure_Å": "Cl 0.00 0.00 0.00; Si -1.66 -1.62 2.25; H -2.10 -0.24 2.51; H -0.26 -1.92 2.53; Cl -2.83 -2.87 3.39; C -2.96 -4.14 0.03; H -2.82 -5.07 -0.55; H -3.91 -3.68 -0.30; H -3.06 -4.41 1.09; C -1.78 -3.20 -0.22; C -1.67 -2.85 -1.71; H -2.60 -2.37 -2.07; H -0.84 -2.16 -1.89; H -1.51 -3.77 -2.29; C -0.48 -3.80 0.29; H -0.23 -4.70 -0.31; H 0.35 -3.08 0.19; H -0.56 -4.12 1.34; N -2.02 -1.90 0.51; H -1.21 -1.08 0.12; H -2.93 -1.53 0.26"}]}], "rates": {"°C": [100, 200, 300, 400], "log10_rate_constant_cm3_per_molecule_and_s": {"ωB97M-V": [-17.6, -17.1, -16.8, -16.5], "PW6B95-D3(BJ)": [-17.9, -17.3, -16.9, -16.6], "PBE0-D3(BJ)": [-16.2, -16.0, -15.8, -15.7], "r²SCAN-D4": [-16.2, -16.0, -15.8, -15.7], "CCSD(T)": [-18.1, -17.5, -17.1, -16.8], "range": [1.9, 1.5, 1.3, 1.1]}, "ωB97M-V_log10_chance_per_collision": [-8.2, -7.7, -7.4, -7.2], "ωB97M-V_limited_at_300_°C_by": "a saddle", "ωB97M-V_tunnelling_factor_at_the_highest_saddle": [1.0, 1.0, 1.0, 1.0]}, "run_times": ["search over shapes, conformers and spins, with the learned potential OrbMol-v2, 4 runs (2 to 19 atoms): 10 to 60 s each on 4 vCPUs (AMD EPYC, Intel Xeon).", "ωB97X-D3(BJ) relaxations and vibrations, and single points in four functionals, in PySCF, 3 runs (2 to 16 atoms): 8 to 340 s each on 4 vCPUs (AMD EPYC).", "ωB97X-D3(BJ) relaxations and vibrations, and single points in four functionals, in PySCF (19 atoms): 878 s on 8 vCPUs (AMD EPYC).", "search for a reaction's path, with the learned potential OrbMol-v2, 2 runs (21 atoms): 773 to 1,007 s each on 16 vCPUs (AMD EPYC).", "ωB97X-D3(BJ) saddle search and vibrations, and single points in four functionals, in PySCF (21 atoms): 1,162 s on 8 vCPUs (AMD EPYC).", "CCSD(T) in a triple-zeta basis, and MP2 in that and a quadruple-zeta one, in PySCF (21 atoms): 4,581 s on 32 vCPUs (AMD EPYC).", "CCSD(T) in a triple-zeta basis, and MP2 in that and a quadruple-zeta one, in PySCF, 2 runs (2 to 5 atoms): 4 to 63 s each on 4 vCPUs (AMD EPYC).", "CCSD(T) in a triple-zeta basis, and MP2 in that and a quadruple-zeta one, in PySCF, 2 runs (16 to 19 atoms): 439 to 2,427 s each on 16 vCPUs (AMD EPYC, Intel Xeon)."]}